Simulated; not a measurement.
{"formula": "NiAgAs2", "space_group": "P-3m1", "property": "plasma frequency and Fermi velocity", "method": {"name": "r²SCAN", "program": "The DFT code and BoltzTraP2 26.3.1", "known_error": "In our tests on 28 metals, its plasma frequencies missed the measured ones by 13% in the median and were mostly too high, most of all in the magnets Fe and FeSn, at 1.7 and 2.6 times the measured."}, "notes": ["BoltzTraP2 interpolated the bands from 351 irreducible k-points. The sums over the Fermi surface are at 300 K, without spin–orbit coupling. The plasma frequency is Drude's, unscreened. All electrons are taken to have one mean free path λ, which isn't calculated. Correlations that make electrons heavier are left out."], "structure": {"cell": {"a": 3.798, "c": 5.485}, "sites": [["Ni", "1a", 0, 0, 0], ["Ag", "1b", 0, 0, 0.5], ["As", "2d", "1/3", "2/3", 0.1829]], "relaxed_in": "r²SCAN", "starting_structure": "a guess, made by putting other elements into a structure that a learned potential had relaxed, and scaling its cell"}, "values": {"plasma_frequency_eV": 5.4, "rms_fermi_velocity_1e5_m_per_s": 7.69, "resistivity_times_mean_free_path_1e-16_ohm_m2": 13.5, "lowest_plasma_frequency_eV": 4.08, "highest_plasma_frequency_eV": 5.94, "resistivity_times_mean_free_path_along_best_axis_1e-16_ohm_m2": 11.3, "resistivity_times_mean_free_path_along_worst_axis_1e-16_ohm_m2": 21.7}, "ground_state": {"method": "r²SCAN", "program": "dft", "energy_above_hull_meV_per_atom": 112, "magnetic_order": "none"}, "notes_on_the_results": {"notes": ["The plasma frequency is 5.94 eV in the ab plane and 4.08 along c, with a root mean square of 5.40. On their own k-mesh, these sums have 0.32 states per eV and atom at the Fermi level.", "The resistivity times λ is 11.3 × 10⁻¹⁶ Ω m² in the ab plane and 21.7 along c, with a harmonic mean of 13.5."]}, "run_times": {"this_property": ["r²SCAN single point with band energies, 3 runs (4 atoms, 756 k-points): from 10 s (bands at 131 k-points) to 15 s (bands at 351 k-points) on 4 vCPUs (AMD EPYC), summing to 39 s.", "BoltzTraP2, band interpolation and Boltzmann transport, 2 runs (4 atoms, 3 bands): 7 s (351 irreducible k-points) and 9 s (131 irreducible k-points) on 4 vCPUs (AMD EPYC).", "Together these used 3.7 vCPU-minutes."]}}